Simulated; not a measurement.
{"series": "Adsorption of compounds of Ga on Ir(111), with a quarter layer of O in fcc hollows (2×2)", "what_changes": "the ligands", "about": "These values are gathered from the members' own records, and the series may have further members that aren't given here. A pair of members is compared in the methods that have both. The methods disagree on it if two put it in opposite orders, each by more than any stated margin, and it's otherwise too close to tell if one is within that margin. Signs are counted likewise. A percentage is null where the mean size is within the margin. Agreement between methods doesn't show that they're right.", "quantities": [{"quantity": "adsorption energy, in eV", "methods_and_checks": ["Plane-wave PAW DFT, with one adsorbate in a periodic slab's cell. A learned potential proposed the poses, r²SCAN+rVV10 relaxed the best, and the other functionals took its lowest structure, which they relaxed again on metals and left as it was elsewhere, so another form may be lower in them. Each value is for the lowest structure found in which the adsorbate stays whole, counted from the clean slab and the free adsorbate, and is negative for binding. A member that reacted in every start, or in effect in its lowest structure, is missing. Reactions weren't searched for and no barrier was calculated, so a member with no remark on a lower product may be only metastable too. Members can also differ in their cell, as each one's coverage shows, and unlike surfaces in their slab's thickness and in how fully they're ended."], "members": [{"member": "GaCl3", "note": "1.0 per nm²; Cl bonded to the surface's Ir at 2.44 Å; counted from the monomer, though its vapour can be largely dimers; the search also met a lower product of a reaction, at -2.39 eV in r²SCAN+rVV10; its class is unchecked against measurements", "r²SCAN+rVV10": -1.91, "rev-vdW-DF2": -1.55, "vdW-DF2": -1.21}, {"member": "GaMe3", "note": "1.0 per nm²; H partly bonded to the surface's Ir at 2.15 Å; the search also met a lower product of a reaction, at -3.36 eV in r²SCAN+rVV10; its class is unchecked against measurements", "r²SCAN+rVV10": -0.97, "rev-vdW-DF2": -0.72, "vdW-DF2": -0.59}, {"member": "GaEt3", "note": "1.0 per nm²; Ga bonded to the surface's O at 2.05 Å; the search also met a lower product of a reaction, at -3.93 eV in r²SCAN+rVV10; its class is unchecked against measurements", "r²SCAN+rVV10": -1.89, "rev-vdW-DF2": -1.5, "vdW-DF2": -1.11}], "agreement": {"margin": 0.05, "all methods": {"on_each_member's_sign": {"agree": 3, "disagree": 0}, "on_each_pair's_order": {"agree": 2, "disagree": 0, "too_close_to_tell": 1}}, "rev-vdW-DF2 against r²SCAN+rVV10": {"on_each_member's_sign": {"agree": 3, "disagree": 0}, "on_each_pair's_order": {"agree": 2, "disagree": 0, "too_close_to_tell": 1}, "mean_difference": 0.333, "mean_absolute_difference_as_percent_of_the_mean_size": 21.0, "mean_absolute_difference_in_changes_between_members_as_percent_of_their_mean_size": 14.9}, "vdW-DF2 against r²SCAN+rVV10": {"on_each_member's_sign": {"agree": 3, "disagree": 0}, "on_each_pair's_order": {"agree": 2, "disagree": 0, "too_close_to_tell": 1}, "mean_difference": 0.62, "mean_absolute_difference_as_percent_of_the_mean_size": 39.0, "mean_absolute_difference_in_changes_between_members_as_percent_of_their_mean_size": 42.6}}}]}